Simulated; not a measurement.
{"film": "amorphous InGaZnO₄ (cooled at 3 K/ps)", "defect": "an oxygen vacancy", "series": "Oxygen vacancies in amorphous InGaZnO₄ (cooled at 3 K/ps), from site to site", "method": "Plane-wave PAW DFT in our DFT code, at the one k-point (¼, ¼, ¼) and at the film's own fixed lattice. r²SCAN found the structures, with the middle of a smooth cutoff at 330 eV in the searches and then at 540 eV. HSE06, DD-PBE0 and HISS are single points at those structures, at 510 eV. DD-PBE0 has 1/ε∞ = 0.275 of exact exchange, by the film's calculated ε∞, and HISS is a double range-separated hybrid. An even number of electrons was relaxed without spin, and then tested for a lower magnetic state in r²SCAN, but in the hybrids only at saddles with a narrow gap. \"HSE06, relaxed\" is no single point, but has each structure converged again in HSE06. At each charge DFT relaxed starting structures about the site, and for a full shell that stayed there a learned potential proposed more. The lowest form at the site was taken, which needn't be the lowest in the cell. Where hops were searched, it then settled, step by step, into any lower minimum that it reaches with its electrons kept, either over less than 0.2 eV or, if that minimum is no hop away, by a way no higher than its lowest hop. Values are for the settled form unless they say otherwise. A vacancy lies at that O site of the perfect film which is left over when all O are matched to those by the least movement, so it can move while trapped electrons stay on some of the same metals. An ionised one often settles at another site, and its main level then includes that move. Annealing, which wasn't done, would let an ionised one find lower sites and the glass close up further about it, and so raise its levels. A hop moves an O or H by over 1.5 Å to another site, or changes what an H is bonded to. It keeps any trapped electrons at every minimum and saddle on its way, and in r²SCAN has a barrier back of at least 0.15 eV. Its barrier is r²SCAN's highest saddle over the start, with no zero-point energy or correction for images. Where it has several, those within 0.1 eV of that one were tested too, and some lower ones, as where its prefactor is large. Its rate adds the waiting time over any of them that lengthens the wait by a quarter or more in some method. An untested one may still be the slowest. A rate is along that one way, and counts no time in any minimum but the start. A hop's end may fall further. A single hop may be undone, so these aren't the activation energies of diffusion. Climbing-image nudged elastic bands (NEBs) ran towards the likeliest neighbouring minima. A saddle was sought at each hump, and any that converged was relaxed down both sides, until saddles, or NEBs with no hump, joined the two ends, or a few rounds had run. The lowest hops found are given, with each sort of end in turn. Rates are from harmonic transition-state theory with quantum modes and no thermal expansion, times Skodje and Truhlar's tunnelling factor for a parabolic barrier. A prefactor is one saddle's rate divided by exp(−barrier/kT), so it includes the zero-point energy, which the barrier leaves out. Every method's rate has r²SCAN's prefactor, in which any other mode within 15 cm⁻¹ of zero counts as 15. The modes are the whole cell's, at the lower cutoff. Structures and charges are r²SCAN's. In, Ga and Zn count as bonded to O within 2.65, 2.35 and 2.5 Å, and to H within 2.45, 2.2 and 2.25. A bond to O is broken or made if it passes that by 0.15 Å on both sides. Coordinates are in Å from the O, the vacant site, the H or the middle of two H.", "film's_making": "The film is modelled by 8 cubic, periodic and stoichiometric cells of 168 atoms, with no surface and no hydrogen of their own. A learned potential cooled each from a melt, at 3 K/ps from 1,900 to 700 K, at no pressure. r²SCAN relaxed the cells to zero pressure, though a cube keeps a shear stress of about 1 GPa, and aged them: it put a vacancy (neutral, and +2) or a proton at each O, or a hydride beside each metal atom, relaxed, undid that and relaxed again, and kept any form that was over 0.04 eV lower with no O–O or metal–metal bond. A wider search can still find lower ones. A sputtered or ALD film isn't made so, and its structure may differ.", "known_errors": "At 34 sites r²SCAN's search was repeated with twice the effort and another seed. Of their 50 lowest barriers, 37 stayed within 0.05 eV. The rest moved by a median of 24%, and three several-fold, mostly as the defect began in another form. At the full cutoff and with opposite finite differences, 12 hops' r²SCAN prefactors moved by 0.08 of a decade (root mean square; 20%), but the harmonic approximation itself wasn't tested. Converged again in cells eight times as large, in r²SCAN at the lower cutoff, 61 barriers moved by 0.10 eV (root mean square; 12% of their mean), and most where the defect rearranges the film widely. Nine more had saddles whose filled level lay over r²SCAN's conduction edge or within 0.3 eV of it, and at least four of those ionised. Even with their electrons kept at the defect, the nine fell by 25% on average (17% in HSE06 at those structures), and two by over 75%. At the same structures, 31 r²SCAN barriers differed in VASP by 0.05 eV (root mean square; 6%). Against the RPA at the same structures, 36 barriers of defects with H were on average 12% lower in r²SCAN, and 7 to 8% in HSE06 and DD-PBE0, while HISS's scattered by 12%. For 24 of bare vacancies, the root mean square difference was 5% in HSE06 and DD-PBE0, 10% in r²SCAN and 14% in HISS. ", "lab_check": "We found no measured barrier or rate that is known to be this defect's, so these values are unchecked. Models of films' anneals and transistors' drift that were built on like calculations have missed their tests against measurements.", "cell": {"atoms": "In24 Ga24 Zn24 O96", "side_Å": 12.85, "film's_density_g/cm³": 5.88}, "site": "cell 3, site 72 (InGaZn2), an O that was chosen at random, apart from its cell's others", "charges": [{"charge": "+2", "start": {"vacant_O_site_in_the_perfect_film": {"its_metals_(and_how_many_O_each_has)": "Ga at 1.88 Å (4 O), Zn at 2.02 Å (4 O), Zn at 2.10 Å (5 O), In at 2.29 Å (6 O)", "Bader_charge_e": -1.3, "electron's_potential_energy_over_the_mean_at_O_eV": -0.1}}, "search": "12 relaxations at neighbouring places, 22 NEBs and 24 saddles", "hops": [{"hop": "the vacancy moves", "saddles_on_the_way": 5, "at_the_highest": "a rearrangement on the way", "film's_change": {"furthest_move": "O by 2.04 Å", "move_over_0.5_Å": "12 O, 2 In, 5 Zn and 3 Ga", "bonds_broken": "4 In–O, 3 Ga–O and 5 Zn–O", "bonds_made": "5 In–O, 2 Ga–O and 5 Zn–O"}, "saddle": {"its_unstable_mode_moves_most": "In", "moving_O's_metals": "Zn at 2.00 Å (4 O), In at 2.15 Å (6 O), In at 2.16 Å (6 O)", "atoms_within_3.5_Å_of_the_moving_O_xyz": "O 0.00 0.00 0.00; Zn -1.56 -0.86 0.91; In 1.22 0.07 -1.77; In 1.34 -1.03 1.34; In -1.02 2.37 1.05; O 2.77 -0.36 -0.18; O -2.15 0.79 1.65; O -0.43 -2.05 2.08; O 0.13 -1.55 -2.58; O 1.76 2.11 -1.23; Ga -1.49 -2.05 -1.84; O -1.40 2.62 -1.02; O -2.06 -2.48 -0.15; O 1.18 0.30 3.01; Zn -1.85 1.12 -2.48; O 0.00 1.50 -3.02; O 0.84 2.80 1.89", "imaginary_wavenumber_cm⁻¹": 90}, "end": {"metals_about_the_emptied_site": "InGaZn2"}, "end_over_the_start_eV": {"r²SCAN": -0.93, "HSE06": -0.83, "DD-PBE0": -0.79, "HISS": -0.71, "HSE06, relaxed": -0.83}, "barrier_eV": {"r²SCAN": 0.69, "HSE06": 0.71, "DD-PBE0": 0.74, "HISS": 0.78, "HSE06, relaxed": 0.7}, "barrier's_range_across_methods": {"eV": 0.1, "percent_of_their_mean": 13}, "zero-point_change_eV": 0.0, "rates": {"100 °C": {"prefactor_THz": 14.0, "log10_of_the_rate_per_second": {"r²SCAN": 3.9, "HSE06": 3.5, "DD-PBE0": 3.2, "HISS": 2.6, "HSE06, relaxed": 3.7}, "range_in_decades": 1.3}, "250 °C": {"prefactor_THz": 15.0, "log10_of_the_rate_per_second": {"r²SCAN": 6.6, "HSE06": 6.3, "DD-PBE0": 6.1, "HISS": 5.6, "HSE06, relaxed": 6.4}, "range_in_decades": 0.9}, "400 °C": {"prefactor_THz": 15.0, "log10_of_the_rate_per_second": {"r²SCAN": 8.0, "HSE06": 7.9, "DD-PBE0": 7.7, "HISS": 7.3, "HSE06, relaxed": 8.0}, "range_in_decades": 0.7}}}, {"hop": "the vacancy moves", "saddles_on_the_way": 5, "film's_change": {"furthest_move": "O by 2.90 Å", "move_over_0.5_Å": "17 O, 3 In, 2 Ga and 4 Zn", "bonds_broken": "5 In–O, 3 Ga–O and 4 Zn–O", "bonds_made": "7 In–O, 4 Ga–O and 6 Zn–O"}, "saddle": {"its_unstable_mode_moves_most": "O", "moving_O's_metals": "Ga at 1.75 Å (3 O), In at 2.47 Å (6 O)", "atoms_within_3.5_Å_of_the_moving_O_xyz": "O 0.00 0.00 0.00; Ga 1.17 0.26 1.28; In -2.33 -0.36 0.73; Zn 1.88 -0.99 -1.43; O -1.22 -2.02 1.39; In -1.01 -0.30 -2.60; O -2.21 -1.25 -1.22; O -0.77 1.73 -2.13; O 2.57 1.31 0.83; Zn -1.59 2.57 -0.40; Zn -1.12 -2.91 -0.21; O 0.70 -1.48 -2.85; O 1.37 -0.12 3.07; O 2.60 0.71 -2.09", "imaginary_wavenumber_cm⁻¹": 168}, "end": {"metals_about_the_emptied_site": "InGaZn"}, "end_over_the_start_eV": {"r²SCAN": 0.44, "HSE06": 0.49, "DD-PBE0": 0.52, "HISS": 0.61, "HSE06, relaxed": 0.48}, "barrier_eV": {"r²SCAN": 1.69, "HSE06": 1.8, "DD-PBE0": 1.84, "HISS": 2.0, "HSE06, relaxed": 1.8}, "barrier's_range_across_methods": {"eV": 0.31, "percent_of_their_mean": 17}, "zero-point_change_eV": -0.06, "rates": {"100 °C": {"prefactor_THz": 760.0, "log10_of_the_rate_per_second": {"r²SCAN": -7.9, "HSE06": -9.4, "DD-PBE0": -10.0, "HISS": -12.1, "HSE06, relaxed": -9.4}, "range_in_decades": 4.2}, "250 °C": {"prefactor_THz": 660.0, "log10_of_the_rate_per_second": {"r²SCAN": -1.5, "HSE06": -2.5, "DD-PBE0": -2.9, "HISS": -4.4, "HSE06, relaxed": -2.5}, "range_in_decades": 3.0}, "400 °C": {"prefactor_THz": 630.0, "log10_of_the_rate_per_second": {"r²SCAN": 2.1, "HSE06": 1.3, "DD-PBE0": 1.0, "HISS": -0.2, "HSE06, relaxed": 1.3}, "range_in_decades": 2.3}}}, {"hop": "the vacancy moves", "saddles_on_the_way": 7, "film's_change": {"furthest_move": "O by 2.88 Å", "move_over_0.5_Å": "14 O, 3 In, 3 Ga and 7 Zn", "bonds_broken": "5 In–O, 3 Ga–O and 6 Zn–O", "bonds_made": "5 In–O, 3 Ga–O and 10 Zn–O"}, "saddle": {"its_unstable_mode_moves_most": "O", "moving_O's_metals": "Ga at 1.74 Å (3 O), In at 2.03 Å (5 O)", "atoms_within_3.5_Å_of_the_moving_O_xyz": "O 0.00 0.00 0.00; Ga 0.14 1.51 -0.84; In 0.94 -1.68 0.62; O 2.68 -0.62 0.02; O -2.45 -1.14 -0.57; O -0.94 -2.08 1.60; O -1.41 2.06 -1.49; Ga -2.53 -1.00 1.27; O -2.70 0.87 1.11; O 1.66 2.45 -1.07; Zn -1.75 -1.85 -2.11; In -3.11 0.79 -1.09; Zn 3.14 1.03 0.90", "imaginary_wavenumber_cm⁻¹": 104}, "end": {"metals_about_the_emptied_site": "InGa2Zn"}, "end_over_the_start_eV": {"r²SCAN": 0.16, "HSE06": 0.15, "DD-PBE0": 0.12, "HISS": 0.0, "HSE06, relaxed": 0.11}, "barrier_eV": {"r²SCAN": 1.7, "HSE06": 1.74, "DD-PBE0": 1.73, "HISS": 1.65, "HSE06, relaxed": 1.74}, "barrier's_range_across_methods": {"eV": 0.1, "percent_of_their_mean": 6}, "zero-point_change_eV": 0.06, "rates": {"100 °C": {"prefactor_THz": 0.054, "log10_of_the_rate_per_second": {"r²SCAN": -12.2, "HSE06": -12.8, "DD-PBE0": -12.7, "HISS": -11.5, "HSE06, relaxed": -12.8}, "range_in_decades": 1.3}, "250 °C": {"prefactor_THz": 0.078, "log10_of_the_rate_per_second": {"r²SCAN": -5.5, "HSE06": -5.9, "DD-PBE0": -5.8, "HISS": -5.0, "HSE06, relaxed": -5.9}, "range_in_decades": 0.9}, "400 °C": {"prefactor_THz": 0.09, "log10_of_the_rate_per_second": {"r²SCAN": -1.8, "HSE06": -2.1, "DD-PBE0": -2.0, "HISS": -1.4, "HSE06, relaxed": -2.1}, "range_in_decades": 0.7}}}]}, {"charge": "0", "start": {"vacant_O_site_in_the_perfect_film": {"its_metals_(and_how_many_O_each_has)": "Ga at 1.88 Å (4 O), Zn at 2.02 Å (4 O), Zn at 2.10 Å (5 O), In at 2.29 Å (6 O)", "Bader_charge_e": -1.3, "electron's_potential_energy_over_the_mean_at_O_eV": -0.1}, "trapped_electrons": {"of_the_highest_filled_level": "Ga with 3 O has 23% (and gains 0.70 e), Zn with 3 O has 20% (and gains 0.40 e)", "closest_of_those_metals": "Ga–Zn at 2.49 Å, against 3.07 in the perfect film"}}, "search": "13 relaxations at neighbouring places, 11 NEBs and 16 saddles", "ionising": "It can give electrons to the conduction band. In r²SCAN the lowest such way found has its top 0.39 eV over the start. That is only an upper bound, and has no rate, since the band lies well over its true edge at this k-point.", "hops": "None with a converged saddle and its electrons trapped all the way was found within about 3.5 eV, which doesn't show that there is none."}], "note_on_the_runs": "A run of rough relaxations has up to four, with the time of all and the steps of the longest.", "run_times": ["rough r²SCAN relaxations of a search, in our DFT code, 7 runs (167 atoms): 56 to 518 s each on 8 vCPUs (AMD EPYC).", "rough r²SCAN bands, with their saddles and descents, in our DFT code, 33 runs (167 atoms): 305 to 2,015 s each on 8 vCPUs (AMD EPYC).", "r²SCAN saddle search and single point, in our DFT code, 4 runs (167 atoms): 296 to 727 s each on 8 vCPUs (AMD EPYC).", "single points in HSE06, DD-PBE0, HISS, with the search for lower states, in our DFT code, 6 runs (167 atoms): 37 to 72 s each on one H200.", "HSE06 saddle search and single point, in our DFT code, 3 runs (167 atoms): 26 to 28 s each on one H200.", "r²SCAN relaxation and single point, in our DFT code, 3 runs (167 atoms): 233 to 261 s each on 8 vCPUs (AMD EPYC).", "HSE06 relaxation and single point, in our DFT code, 3 runs (167 atoms): 21 to 24 s each on one H200.", "the whole cell's rough r²SCAN force constants, by finite differences, in our DFT code, 4 runs (167 atoms): 160 to 180 s each on one H200."]}